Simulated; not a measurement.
{"formula": "ZrTiNi", "space_group": "Pnma", "property": "orbital make-up of the electronic states", "method": {"name": "r²SCAN, with Löwdin's projections of the states", "program": "our DFT code", "known_error": "In our tests on 61 crystals, our DFT code and VASP agreed within 0.05 eV on a centre and 1 point on a share nine times in ten, but another choice of orbitals often changes a share by 10 to 60% of itself, and typically moves a centre by 0.1 eV, or by 0.3 for an early metal's d and 0.7 for a metal's p."}, "notes": ["Our DFT code projects the states on free atoms' orbitals, made orthogonal by Löwdin's method, and our own script averages over energy, so counts and shares are approximate.", "A shell's centre is the mean energy of the middle 80% of its filled states, over all its element's atoms, and its marks are the means around their 10% and 90% points. Its count includes its share of the bonds, so a formally empty shell has one too.", "Energies are from the Fermi level, and states are counted down to −12 eV, or −17 for Zr 4d and Ti 3d. A shell may have gaps between its marks, so its centre is a mean and needn't be a level. Weight in a distant band can pull a mark far out, and the centre too.", "Densities of states are of both spins, and are converged to about 5%, except beside narrow peaks and in dips. Those at the Fermi level are averaged over about 0.1 eV, so beside a steep edge they take in its tail.", "The rest of the states lies in shells that aren't named, such as most elements' outer s, or in no orbital, as between the atoms. Most metals' empty p shells aren't projected on, so their neighbours' counts and shares take in part of that weight."], "structure": {"cell": {"a": 6.867, "b": 4.168, "c": 7.057}, "sites": [["Zr", "4c", 0.0314, 0.25, 0.1674], ["Ti", "4c", 0.1437, 0.25, 0.5829], ["Ni", "4c", 0.2887, 0.25, 0.9025]], "relaxed_in": "r²SCAN", "starting_structure": "a guess, made by putting other elements into another crystal's structure, and relaxing or resizing it with learned potentials"}, "values": {"filled_shells": {"Zr 4d": {"electrons_per_atom": 3.2, "centre_eV": -1.84, "lower_mark_eV": -3.7, "upper_mark_eV": -0.3}, "Ti 3d": {"electrons_per_atom": 2.9, "centre_eV": -1.76, "lower_mark_eV": -3.5, "upper_mark_eV": -0.4}, "Ni 3d": {"electrons_per_atom": 8.7, "centre_eV": -2.67, "lower_mark_eV": -3.3, "upper_mark_eV": -1.7}}, "states_at_the_fermi_level_per_eV_per_atom": 0.82, "mean_states_per_eV_per_atom_in_ranges_from_the_fermi_level": {"−1.5 to 0 eV": 0.94, "−0.3 to 0 eV": 0.8, "0 to 0.3 eV": 0.83, "0 to 1.5 eV": 1.08}, "shares_at_the_fermi_level_percent": {"Zr 4d": 44, "Ti 3d": 27, "Ni 3d": 15, "the rest": 14}, "states_at_the_fermi_level_per_eV_per_atom_of_its_element": {"Zr 4d": 1.07, "Ti 3d": 0.67, "Ni 3d": 0.36}}, "ground_state": {"method": "r²SCAN", "program": "our DFT code", "energy_above_hull_meV_per_atom": 0, "magnetic_order": "none"}, "notes_on_the_results": {"notes": ["Within 1.5 eV of the Fermi level the density of states, per eV and atom and averaged over about 0.1 eV, is highest (1.44) at −0.80 eV. Within 1.5 eV of the Fermi level it is lowest (0.48) at −1.30 eV."]}, "run_times": {"this_property": ["Our DFT code, r²SCAN single point with density of states (12 atoms, 225 k-points, 1,600-point k-mesh for the density of states): 44 s on 16 vCPUs (AMD EPYC)."]}}